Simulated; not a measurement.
{"formula": "KNbO(SeO3)2", "space_group": "Cmc2_1", "property": "Bader charges", "method": {"name": "r²SCAN+rVV10, with Bader's analysis of the density", "program": "our DFT code", "known_error": "In our tests on over 100 crystals, our DFT code's and VASP's mean charges of an element differed by 0.01 e in the median, and by about 0.3 e at most, in perchlorates, where our DFT code's match a calculation with all the electrons."}, "notes": ["A Bader charge is not an oxidation state: in a salt it's usually smaller, and in an alloy it also counts how the atoms share the space.", "Our own script averages the atoms' charges, and gives any maximum of the density on a bond between two like atoms of a non-metal or metalloid to those atoms.", "The remaining notes are on the crystal's structure and ground state.", "In a wide-gap oxide of Ti, V, Nb, Ta, Mo or W, the gap in r²SCAN+rVV10 is typically 0 to 15% below the measured edge of absorption, by our tests."], "values": {"mean_charges_e": {"K": 0.88, "Nb": 2.9, "Se": 2.14, "O": -1.15}, "mean_basin_volumes_Å3": {"K": 19.4, "Nb": 9.1, "Se": 14.1, "O": 15.0}}, "structure": {"cell": {"a": 10.806, "b": 8.086, "c": 7.403}, "sites": [["K", "4a", 0, 0.0443, 0], ["Nb", "4a", 0, 0.484, 0.4443], ["Se", "8b", 0.2148, 0.257, 0.7208], ["O", "4a", 0, 0.4145, 0.211], ["O", "8b", 0.1287, 0.3295, 0.5354], ["O", "8b", 0.1291, 0.3419, 0.8997], ["O", "8b", 0.1664, 0.0648, 0.7305]], "relaxed_in": "r²SCAN+rVV10", "starting_structure": "a guess, made by putting other elements into another crystal's structure, and relaxing or resizing it with learned potentials"}, "ground_state": {"method": "r²SCAN+rVV10", "program": "our DFT code", "energy_above_hull_meV_per_atom": 0, "magnetic_order": "none"}, "run_times": {"this_property": ["Our DFT code, r²SCAN+rVV10 single point with Bader charges (22 atoms, 128 k-points): 29 s on 16 vCPUs (Intel Xeon)."]}}